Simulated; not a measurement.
{"formula": "Ra2CmTaO6", "space_group": "Fm-3m", "property": "Bader charges", "method": {"name": "r²SCAN, with Bader's analysis of the density", "program": "our DFT code", "known_error": "In our tests on over 100 crystals, our DFT code's and VASP's mean charges of an element differed by 0.01 e in the median, and by about 0.3 e at most, in perchlorates, where our DFT code's match a calculation with all the electrons."}, "notes": ["A Bader charge is not an oxidation state: in a salt it's usually smaller, and in an alloy it also counts how the atoms share the space.", "Our own script averages the atoms' charges, and gives any maximum of the density on a bond between two like atoms of a non-metal or metalloid to those atoms.", "The values leave out spin–orbit coupling.", "The remaining notes are on the crystal's structure and ground state.", "Nearly all the compounds of Cm and Ra from which the hull is built are copies of like elements' compounds, so a missing competing phase is likelier than usual.", "The gap in r²SCAN is typically 20 to 30% too narrow, by our tests.", "With spin–orbit coupling a gap in r²SCAN is usually too narrow, so it needn't be nearer the real one than the gap without.", "r²SCAN can choose the wrong magnetic order, or give one to a crystal that really has none."], "caution": "The crystal's structure or ground state is in some doubt; see the notes after the results.", "structure": {"cell": {"a": 8.66}, "sites": [["Ra", "8c", 0.25, 0.25, 0.25], ["Cm", "4a", 0, 0, 0], ["Ta", "4b", 0.5, 0.5, 0.5], ["O", "24e", 0.2689, 0, 0]], "relaxed_in": "r²SCAN", "starting_structure": "a guess, made by putting other elements into another crystal's structure, with its cell estimated from like compounds, by learned potentials and a fit to DFT's volumes"}, "values": {"mean_charges_e": {"Ra": 1.62, "Cm": 2.07, "Ta": 2.99, "O": -1.38}, "mean_basin_volumes_Å3": {"Ra": 26.2, "Cm": 16.4, "Ta": 8.9, "O": 14.1}}, "ground_state": {"method": "r²SCAN", "program": "our DFT code", "energy_above_hull_meV_per_atom": 0, "magnetic_order": "ferromagnetic", "kind_of_order_is_decided_in_this_method": false}, "notes_on_the_results": {"notes": ["The remaining notes are on the crystal's structure and ground state.", "The crystal's relaxation began in space group I4/m with 10 atoms in the primitive cell, and ended within 0.03 Å of the higher symmetry of space group Fm-3m.", "The magnetic order is undecided, since the lowest states are too close to rank with confidence.", "The gap depends on the order: in r²SCAN and on the same k-points, another state, with opposed spins and no net moment, has a gap that is 0.32 eV wider."]}, "run_times": {"this_property": ["Our DFT code, r²SCAN single point with Bader charges (10 atoms, 6×6×6 k-mesh, spin-polarised): 55 s on 4 vCPUs (Intel Xeon)."]}}